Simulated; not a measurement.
{"material": "Fd-3m MgCu₂(110) on P-4m2 InGaAs₂(100) [zincblende (110)]", "family": "metals on semiconductors and insulators", "design": {"substrate": "InGaAs2", "film": "MgCu2", "fit": 1}, "method": "One abrupt interface between two stoichiometric slabs in vacuum, at 0 K, with the film strained to the substrate. Indices are on the axes of each space group's standard setting. Each crystal was relaxed beforehand in r²SCAN+rVV10 in VASP. The learned potential PET-MAD ranked its faces and endings, and with D3 chose the arrangement, and but for magnetic metals and some other magnets set the film's thinning and inner displacements and each slab's far face, which DFT holds as they are. r²SCAN+rVV10 in our DFT code (PAW, 480 eV, dipole correction) relaxed up to 6 Å on each side of the interface, and the same atoms of each slab alone, for up to three pairs of endings. The values are those of the pair with the highest work of separation less the cost of its two cuts, which is the potential's less what the bare slabs gain in DFT. Band edges are those of the unstrained bulk crystals in HSE06, plus any spin–orbit shift from r²SCAN in VASP, lined up by the atoms' potentials in each slab's middle, and followed to the interface along any field there.", "check_against_measurements": {"summary": "The barriers were compared with published measurements on 249 pairs, whatever face was measured and with a pair's two barriers related by its measured gap, and were 0.45 eV off for electrons and 0.53 for holes (root mean square), with the largest misses on wide gaps. Their differences between two substrates under one metal beat predicting none, though for electrons only narrowly without the gaps of over 5 eV, but those between two metals on one substrate didn't: they were 0.44 eV off against 0.38, though 70% of those measured at 0.2 eV or more had the right sign. The works were compared with those of 62 pairs, mostly from liquid drops on ceramics or glass and then raised by 28% (the median by which the solid metals' calculated surface energies exceed their liquids' measured surface tensions), and were 0.76 J/m² too high on average, most of all on nitrides, SiC and diamond, and their differences were worse than predicting none (1.04 against 0.54 J/m²). The dipole is unchecked. Where two metals' barriers were calculated to differ by 0.65 eV or more, the measured difference was typically a third of that, so a ranking of metals is the calculation's, and may not hold in real contacts. The 25 electron barriers that were calculated at 0.6 eV or less, with 1.5 eV or more for holes, were 0.5 eV too low on average. About a fifth of the library was added after this comparison: most of its magnets, ordered alloys and semimetals, every crystal of over 24 atoms, and those with Pr, Nd or a noble gas. Eleven electron barriers with those metals, seven of them Cr's, were then 0.77 eV off, or 0.43 without Cr on BN, which was 2.2 eV too low. Three more were stopped unfinished.", "properties": {"electron barrier": {"bar": "missed, with an error in a change of substrate of 0.63 eV, against a bar of 0.40 and 1.31 for predicting no change", "least_change_taken_as_resolved": "0.65 eV"}, "hole barrier": {"bar": "missed, with an error in a change of substrate of 0.80 eV, against a bar of 0.40 and 1.71 for predicting no change", "least_change_taken_as_resolved": "0.8 eV"}}, "failed": {"a barrier's change between two metals on one substrate": "an error of 0.44 eV, against a bar of 0.40 and 0.38 for predicting no change", "work of separation": "an error in a change of 1.04 J/m², against a bar of 0.45 and 0.54 for predicting no change"}}, "known_limit": "Against measurements of liquid metals on crystals with a gap, this method's works of separation did worse than predicting no change. They are those of ideal, clean faces, and can be many times the measured ones, above all on diamond, SiC and nitrides.", "warnings": ["Under this face, InGaAs₂'s ordered cell has planes with unlike shares of In and Ga, where a random alloy's are alike. So its bare levels and the values belong to this ordering and ending, and needn't be the alloy's.", "InGaAs₂ is a small ordered cell, which stands for a crystal whose mixed atoms are usually disordered. Its gap and band edges may differ from a random one's by a few tenths of an eV.", "Nothing tests how far the two crystals would react in time, or whether this interface could be grown. Other faces, endings or oxygen contents can give very different values."], "caution": "Some of these results are doubtful; see the notes after them.", "substrate": {"formula": "InGaAs2", "space_group": "P-4m2", "lattice_lengths_A": [4.129, 4.129, 5.929], "face": "(100)", "cells_in_the_ending": 1, "outer_planes_before_relaxing": "InAs, GaAs at 2.1 Å", "on_the_relaxed_bare_face": "each element's outermost atom lies at a depth of 0.0 Å for As, 0.6 Å for In and 2.2 Å for Ga", "hse06_gap_eV": 0.56, "r2scan_rvv10_gap_without_spin_orbit_coupling_eV": 0.33, "spin_orbit_coupling_included": true, "bare_ionisation_energy_eV": 4.94, "bare_electron_affinity_eV": 4.38}, "film": {"formula": "MgCu2", "space_group": "Fd-3m", "lattice_lengths_A": [6.94, 6.94, 6.94], "face": "(110)", "cells_in_the_ending": 1, "outer_planes_before_relaxing": "Cu₂, Mg₂Cu₂ at 1.2 Å, Cu₂ at 2.5 Å", "on_the_relaxed_bare_face": "each element's outermost atom lies at a depth of 0.0 Å for Cu and 1.0 Å for Mg", "note": "The lattice lengths are the unstrained crystal's, and the bare levels the strained film's.", "bare_work_function_eV": 4.1}, "fit": "2 cells of MgCu₂(110) on 3 of InGaAs₂(100), with [001] along [011], in 73.4 Å² and 132 atoms; the film is strained by +4.6% and +3.0% in the plane and −2.3% along its normal", "values": {"electron_barrier_eV": -0.09, "hole_barrier_eV": 0.65, "work_of_separation_J_per_m2": 1.71, "shortest_distance_across_A": 2.45, "interface_dipole_eV": -0.19}, "standard_errors": {"work_of_separation_J_per_m2": 0.02, "electron_barrier_eV": 0.21, "hole_barrier_eV": 0.21, "interface_dipole_eV": 0.28, "shortest_distance_across_A": 0.05}, "definitions": {"electron_barrier_eV": "The substrate's conduction edge less the Fermi level.", "hole_barrier_eV": "The Fermi level less the substrate's valence edge.", "work_of_separation_J_per_m2": "The energy to part the interface into two relaxed slabs, with the film still strained.", "shortest_distance_across_A": "The shortest distance between an atom of the substrate and one of the film.", "interface_dipole_eV": "How far joining raises the film's levels against the substrate's, from where a common vacuum level puts them.", "standard_errors": "Rough allowances for tied endings, a field in a slab, charge in r²SCAN's bands or a semimetal's gap on the k-mesh. They aren't statistical, and leave out the method's own error."}, "search": ["the learned potential PET-MAD, with D3's dispersion, relaxed 64 placings of 6 pairs of endings, and has a work of separation of 1.89 J/m² for this one", "InGaAs₂ ends, before relaxing and in one cell of its face, in InAs, GaAs at 2.1 Å", "MgCu₂ ends, before relaxing and in one cell of its face, in Cu₂, Mg₂Cu₂ at 1.2 Å, Cu₂ at 2.5 Å", "InGaAs₂'s indices are on its ordered cell's axes, and its (100) is the (110) face of its parent zincblende"], "other_endings": ["in the same DFT with InGaAs₂ ending in GaAs, InAs at 2.1 Å, which ranks 0.03 J/m² behind: electron barrier 0.05 eV, hole barrier 0.51 eV, dipole −0.57 eV and work of separation 1.68 J/m², with a bare ionisation energy of 5.18 eV for InGaAs₂ and Cu–As nearest across (its joined cell's furthest atom, of Ga, moved 1.19 Å; less sure, for charge in r²SCAN's own bands)", "in the same DFT with MgCu₂ ending in Cu, Mg₂Cu₂ at 1.2 Å, Cu₂ at 2.5 Å (the cut goes through a plane of Cu₂, and leaves it partly filled, with Cu), which ranks 0.14 J/m² behind: electron barrier −0.02 eV, hole barrier 0.57 eV, dipole −0.31 eV and work of separation 1.58 J/m², with a bare work function of 4.05 eV for MgCu₂ and Cu–As nearest across (its joined cell's furthest atom, of In, moved 1.46 Å; less sure, for charge in r²SCAN's own bands, a negative barrier and a rearranged joined cell)", "another pair of endings ties with the first, in this ranking or in the potential's alone, so its values could have come first"], "bonding": "shortest distance across 2.45 Å (Cu–As, the film's atom first); contacts within 1.17 times their covalent radii and 0.7 Å of both atoms' shortest: Cu–As 12.3 per nm² at 2.45–2.61 Å, Cu–In 12.3 per nm² at 2.50–2.88 Å, Mg–As 5.4 per nm² at 2.74–3.02 Å, Mg–In 2.7 per nm² at 2.98–3.08 Å", "structure": {"cell_A": [[4.129, 5.929, 0.0], [-8.257, 5.929, 0.0], [0.0, 0.0, 48.0]], "symbols": "Ga As In As Ga As In As Ga As In As Ga As In As Ga As In As Ga As In As Ga As In As Ga As In As Ga As In As Ga As In As Ga As In As Ga As In As Ga As In As Ga As In As Ga As In As Ga As In As Ga As In As Ga As In As Mg Mg Cu Cu Cu Cu Mg Mg Cu Cu Cu Cu Mg Mg Cu Cu Cu Cu Mg Mg Cu Cu Cu Cu Mg Mg Cu Cu Cu Cu Mg Mg Cu Cu Cu Cu Mg Mg Cu Cu Cu Cu Mg Mg Cu Cu Cu Cu Mg Mg Cu Cu Cu Cu Mg Mg Cu Cu Cu Cu", "substrate_atoms": 72, "positions_from_the_learned_potential_A": [[-2.07, 8.5, 7.35], [-4.13, 7.4, 6.58], [-4.13, 5.96, 8.82], [-2.07, 10.27, 9.01], [-2.06, 8.87, 11.05], [-4.13, 7.49, 10.99], [-4.13, 5.93, 13.09], [-2.06, 10.26, 13.09], [-2.06, 8.89, 15.15], [-4.13, 7.53, 15.15], [-4.13, 5.93, 17.22], [-2.06, 10.26, 17.22], [-2.06, 8.89, 19.28], [-4.13, 7.53, 19.28], [-4.13, 5.93, 21.34], [-2.06, 10.26, 21.34], [-2.06, 8.89, 23.41], [-4.13, 7.53, 23.41], [-4.16, 5.91, 25.47], [-2.07, 10.23, 25.52], [-2.08, 8.83, 27.55], [-4.15, 7.4, 27.69], [-4.11, 6.09, 30.3], [-1.83, 9.89, 29.84], [-6.2, 8.5, 7.35], [-0.0, 1.47, 6.58], [0.0, 0.03, 8.82], [2.06, 4.35, 9.01], [-6.19, 8.87, 11.05], [0.0, 1.56, 10.99], [0.0, 0.0, 13.09], [2.06, 4.33, 13.09], [2.06, 2.96, 15.15], [0.0, 1.6, 15.15], [0.0, 0.0, 17.22], [2.06, 4.33, 17.22], [2.06, 2.96, 19.28], [0.0, 1.6, 19.28], [0.0, 0.0, 21.34], [2.06, 4.33, 21.34], [2.06, 2.96, 23.41], [0.0, 1.6, 23.41], [-8.23, 5.91, 25.44], [2.1, 4.35, 25.43], [-6.11, 8.92, 27.45], [0.0, 1.74, 27.38], [0.04, 1.09, 29.83], [2.16, 4.23, 29.65], [-2.07, 2.57, 7.35], [-0.0, 7.4, 6.58], [0.0, 5.96, 8.82], [-2.07, 4.35, 9.01], [-2.06, 2.94, 11.05], [0.0, 7.49, 10.99], [-0.0, 5.93, 13.09], [-2.06, 4.33, 13.09], [-2.06, 2.96, 15.15], [0.0, 7.53, 15.15], [-0.0, 5.93, 17.22], [-2.06, 4.33, 17.22], [-2.06, 2.96, 19.28], [0.0, 7.53, 19.28], [-0.0, 5.93, 21.34], [-2.06, 4.33, 21.34], [-2.06, 2.96, 23.41], [0.0, 7.53, 23.41], [0.0, 5.9, 25.43], [-2.09, 4.35, 25.46], [-2.12, 3.02, 27.52], [0.0, 7.49, 27.5], [-0.08, 5.96, 29.61], [-2.17, 4.07, 29.8], [1.69, 5.78, 41.42], [-1.55, 5.6, 41.42], [-4.05, 4.21, 41.29], [-1.99, 2.73, 41.31], [0.01, 7.82, 40.51], [0.14, 3.56, 40.5], [-2.52, 4.16, 39.08], [-1.45, 1.29, 39.09], [0.08, 5.69, 39.18], [-1.99, 7.17, 39.18], [0.08, 3.47, 38.03], [0.08, 7.92, 38.03], [1.62, 5.67, 36.82], [-1.46, 5.71, 36.82], [-4.05, 4.21, 36.82], [-1.98, 2.73, 36.82], [0.07, 7.91, 35.63], [0.08, 3.48, 35.67], [-2.52, 4.16, 34.49], [-1.46, 1.3, 34.49], [0.11, 5.69, 34.47], [-1.99, 7.18, 34.41], [0.08, 3.5, 33.29], [0.13, 7.87, 33.21], [1.73, 5.79, 32.1], [-1.42, 5.67, 32.22], [-4.04, 4.23, 32.29], [-1.97, 2.76, 31.96], [-0.12, 8.25, 30.82], [0.14, 3.57, 30.89], [-2.44, 8.74, 41.42], [-5.67, 8.56, 41.42], [0.08, 1.24, 41.29], [-6.12, 5.69, 41.31], [-4.11, 10.78, 40.51], [-3.99, 6.53, 40.5], [-6.65, 7.12, 39.08], [-5.58, 4.25, 39.09], [-4.05, 8.66, 39.18], [2.14, 4.21, 39.18], [-4.05, 6.43, 38.03], [-4.05, 10.88, 38.03], [-2.51, 8.64, 36.82], [-5.59, 8.67, 36.82], [0.08, 1.24, 36.82], [-6.11, 5.69, 36.82], [-4.05, 10.85, 35.68], [-4.06, 6.42, 35.58], [-6.62, 7.14, 34.47], [-5.59, 4.24, 34.49], [-4.08, 8.64, 34.43], [2.14, 4.2, 34.47], [-4.03, 6.51, 33.09], [-4.07, 10.86, 33.33], [-2.52, 8.65, 32.16], [-5.72, 8.61, 32.03], [0.07, 1.24, 32.29], [-6.17, 5.69, 32.1], [-4.05, 10.68, 30.96], [-3.99, 8.63, 29.77]], "relaxed_positions_A": [[-2.07, 8.5, 7.35], [-4.13, 7.4, 6.58], [-4.13, 5.96, 8.82], [-2.07, 10.27, 9.01], [-2.06, 8.87, 11.05], [-4.13, 7.49, 10.99], [-4.13, 5.93, 13.09], [-2.06, 10.26, 13.09], [-2.06, 8.89, 15.15], [-4.13, 7.53, 15.15], [-4.13, 5.93, 17.22], [-2.06, 10.26, 17.22], [-2.06, 8.89, 19.28], [-4.13, 7.53, 19.28], [-4.13, 5.93, 21.34], [-2.06, 10.26, 21.34], [-2.06, 8.89, 23.41], [-4.13, 7.53, 23.41], [-4.14, 5.94, 25.49], [-2.05, 10.24, 25.49], [-2.05, 8.85, 27.54], [-4.13, 7.47, 27.65], [-4.11, 6.0, 30.35], [-1.84, 9.86, 29.83], [-6.2, 8.5, 7.35], [-0.0, 1.47, 6.58], [0.0, 0.03, 8.82], [2.06, 4.35, 9.01], [-6.19, 8.87, 11.05], [0.0, 1.56, 10.99], [0.0, 0.0, 13.09], [2.06, 4.33, 13.09], [2.06, 2.96, 15.15], [0.0, 1.6, 15.15], [0.0, 0.0, 17.22], [2.06, 4.33, 17.22], [2.06, 2.96, 19.28], [0.0, 1.6, 19.28], [0.0, 0.0, 21.34], [2.06, 4.33, 21.34], [2.06, 2.96, 23.41], [0.0, 1.6, 23.41], [-8.21, 5.91, 25.45], [2.1, 4.37, 25.41], [-6.11, 8.95, 27.44], [0.02, 1.75, 27.36], [0.09, 1.08, 29.83], [2.16, 4.2, 29.67], [-2.07, 2.57, 7.35], [-0.0, 7.4, 6.58], [0.0, 5.96, 8.82], [-2.07, 4.35, 9.01], [-2.06, 2.94, 11.05], [0.0, 7.49, 10.99], [0.0, 5.93, 13.09], [-2.06, 4.33, 13.09], [-2.06, 2.96, 15.15], [0.0, 7.53, 15.15], [0.0, 5.93, 17.22], [-2.06, 4.33, 17.22], [-2.06, 2.96, 19.28], [0.0, 7.53, 19.28], [0.0, 5.93, 21.34], [-2.06, 4.33, 21.34], [-2.06, 2.96, 23.41], [0.0, 7.53, 23.41], [0.01, 5.9, 25.42], [-2.08, 4.35, 25.44], [-2.1, 3.03, 27.51], [0.02, 7.49, 27.46], [-0.07, 6.01, 29.63], [-2.13, 4.07, 29.8], [1.67, 5.78, 41.53], [-1.56, 5.6, 41.53], [-4.07, 4.21, 41.41], [-2.01, 2.72, 41.43], [-0.0, 7.82, 40.62], [0.12, 3.56, 40.62], [-2.54, 4.16, 39.2], [-1.47, 1.29, 39.2], [0.06, 5.69, 39.29], [-2.0, 7.17, 39.3], [0.06, 3.47, 38.14], [0.06, 7.92, 38.14], [1.6, 5.67, 36.93], [-1.48, 5.71, 36.93], [-4.07, 4.21, 36.93], [-2.0, 2.72, 36.93], [0.05, 7.9, 35.74], [0.06, 3.47, 35.76], [-2.5, 4.18, 34.57], [-1.48, 1.3, 34.54], [0.09, 5.68, 34.55], [-2.0, 7.18, 34.49], [0.05, 3.5, 33.36], [0.12, 7.87, 33.33], [1.71, 5.8, 32.14], [-1.43, 5.67, 32.26], [-4.07, 4.21, 32.42], [-1.99, 2.79, 32.04], [-0.14, 8.24, 30.93], [0.14, 3.54, 30.93], [-2.46, 8.74, 41.53], [-5.69, 8.56, 41.53], [0.06, 1.24, 41.41], [-6.13, 5.69, 41.43], [-4.13, 10.78, 40.62], [-4.01, 6.53, 40.62], [-6.67, 7.12, 39.2], [-5.6, 4.25, 39.2], [-4.07, 8.66, 39.29], [2.12, 4.21, 39.3], [-4.07, 6.43, 38.14], [-4.07, 10.88, 38.14], [-2.53, 8.63, 36.93], [-5.61, 8.67, 36.93], [0.06, 1.24, 36.93], [-6.13, 5.69, 36.93], [-4.07, 10.86, 35.76], [-4.06, 6.42, 35.68], [-6.64, 7.16, 34.54], [-5.63, 4.23, 34.59], [-4.09, 8.64, 34.51], [2.11, 4.21, 34.54], [-4.05, 6.5, 33.18], [-4.1, 10.84, 33.38], [-2.52, 8.67, 32.22], [-5.73, 8.62, 32.1], [0.05, 1.23, 32.32], [-6.18, 5.67, 32.22], [-4.04, 10.66, 30.96], [-4.05, 8.53, 29.86]], "largest_force_eV_per_A": 0.033}, "notes_on_the_results": {"warnings": ["The Fermi level has reached r²SCAN's own conduction band, whose carriers hold it back, so the barriers are less sure. The edges are read just behind the relaxed atoms.", "A negative barrier's size isn't reliable, since the edges were corrected after the charge had settled, and the k-mesh misses the band's extremum. It means that there is little or no barrier, and that the other is about the gap.", "The joined cell has rearranged, moving an atom of Cu in MgCu₂ by 2.4 Å, and another search could end elsewhere.", "The crystals have begun to react or mix, and the values include that. These atoms have lost at least half of their shortest bonds to their own crystal, and are bonded to the other: 1 In of InGaAs₂ (from As to Cu) and 1 Cu of MgCu₂ (from Cu to As)."]}, "run_times": ["structure search with the learned potential PET-MAD and D3 (132 atoms): 344 s on 16 vCPUs (AMD EPYC).", "r²SCAN+rVV10 potentials and edges of a bulk crystal in our DFT code (4 atoms): 6 s on 16 vCPUs (AMD EPYC).", "HSE06 band edges of a bulk crystal in our DFT code (4 atoms): 7 s on 16 vCPUs (AMD EPYC).", "r²SCAN+rVV10 relaxation of a slab in our DFT code, 7 runs (60 to 132 atoms): 37 to 404 s each on 16 vCPUs (AMD EPYC, Intel Xeon).", "r²SCAN+rVV10 single point of a slab in our DFT code, 3 runs (132 atoms): 296 to 347 s each on 60 vCPUs (Intel Xeon).", "r²SCAN+rVV10 single point of a slab in our DFT code, 4 runs (60 to 72 atoms): 105 to 198 s each on 16 vCPUs (AMD EPYC, Intel Xeon)."]}